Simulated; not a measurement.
{"formula": "Ba2Pt5Ge4", "space_group": "Cmce", "property": "orbital make-up of the electronic states", "method": {"name": "r²SCAN, with Löwdin's projections of the states", "program": "our DFT code", "known_error": "In our tests on 61 crystals, our DFT code and VASP agreed within 0.05 eV on a centre and 1 point on a share nine times in ten, but another choice of orbitals often changes a share by 10 to 60% of itself, and typically moves a centre by 0.1 eV, or by 0.3 for an early metal's d and 0.7 for a metal's p."}, "notes": ["Our DFT code projects the states on free atoms' orbitals, made orthogonal by Löwdin's method, and our own script averages over energy, so counts and shares are approximate.", "A shell's centre is the mean energy of the middle 80% of its filled states, over all its element's atoms, and its marks are the means around their 10% and 90% points. Its count includes its share of the bonds, so a formally empty shell has one too.", "Energies are from the Fermi level, and states are counted down to −12 eV, or −17 for Ba 5p, Ge 4s and Ge 4p. A shell may have gaps between its marks, so its centre is a mean and needn't be a level. Weight in a distant band can pull a mark far out, and the centre too.", "Densities of states are of both spins, and are converged to about 5%, except beside narrow peaks and in dips. Those at the Fermi level are averaged over about 0.1 eV, so beside a steep edge they take in its tail.", "The rest of the states lies in shells that aren't named, such as most elements' outer s, or in no orbital, as between the atoms. Most metals' empty p shells aren't projected on, so their neighbours' counts and shares take in part of that weight.", "The empty d shell of Ba is projected on for the shares, and not for the counts.", "The d shell of Ba is wide enough to take in part of the neighbours' states, so its weight at the Fermi level can be too high.", "These states are calculated without spin–orbit coupling, which would split Ba 5p and Pt 5d."], "caution": "The crystal's structure or ground state is in some doubt; see the notes after the results.", "structure": {"cell": {"a": 11.278, "b": 14.013, "c": 5.921}, "sites": [["Ba", "8f", 0, 0.1392, 0.4718], ["Pt", "4a", 0, 0, 0], ["Pt", "8e", 0.25, 0.0231, 0.25], ["Pt", "8e", 0.25, 0.2288, 0.25], ["Ge", "16g", 0.1669, 0.1237, 0.9456]], "relaxed_in": "r²SCAN", "starting_structure": "a guess, made by putting other elements into another crystal's structure, and relaxing or resizing it with learned potentials"}, "values": {"filled_shells": {"Ba 5p": {"electrons_per_atom": 6.0, "centre_eV": -13.87, "lower_mark_eV": -14.1, "upper_mark_eV": -13.1}, "Pt 5d": {"electrons_per_atom": 9.1, "centre_eV": -3.62, "lower_mark_eV": -5.7, "upper_mark_eV": -1.9}, "Ge 4s": {"electrons_per_atom": 1.5, "centre_eV": -9.2, "lower_mark_eV": -11.2, "upper_mark_eV": -2.7}, "Ge 4p": {"electrons_per_atom": 3.0, "centre_eV": -3.91, "lower_mark_eV": -7.2, "upper_mark_eV": -0.8}}, "states_at_the_fermi_level_per_eV_per_atom": 0.38, "mean_states_per_eV_per_atom_in_ranges_from_the_fermi_level": {"−1.5 to 0 eV": 0.41, "−0.3 to 0 eV": 0.37, "0 to 0.3 eV": 0.34, "0 to 1.5 eV": 0.37}, "shares_at_the_fermi_level_percent": {"Pt 5d": 32, "Ge 4p": 31, "Ba 5d": 19, "Ge 4s": 5, "the rest": 13}, "states_at_the_fermi_level_per_eV_per_atom_of_its_element": {"Ba 5d": 0.4, "Pt 5d": 0.27, "Ge 4s": 0.05, "Ge 4p": 0.32}}, "ground_state": {"method": "r²SCAN", "program": "our DFT code", "energy_above_hull_meV_per_atom": 24, "magnetic_order": "none"}, "notes_on_the_results": {"notes": ["Within 1.5 eV of the Fermi level the density of states, per eV and atom and averaged over about 0.1 eV, is highest (0.55) at −0.70 eV. Within 1.5 eV of the Fermi level it is lowest (0.24) at +1.30 eV.", "The remaining notes are on the crystal's structure and ground state.", "Learned potentials relaxed some other structures of this formula and put them higher, and DFT didn't calculate them, so one may still be lower."]}, "run_times": {"this_property": ["Our DFT code, r²SCAN single point with density of states, 2 runs (22 atoms, 96 k-points, 704-point k-mesh for the density of states): 2.9 to 3.2 min each on 16 vCPUs (Intel Xeon).", "Of these, the runs added for the analysis of the shells (methods run: r²SCAN) used 51 vCPU-minutes.", "Of these, the runs added for the analysis of the Fermi level (methods run: r²SCAN) used 47 vCPU-minutes.", "A calculation may also rest on runs that weren't added for it."]}}